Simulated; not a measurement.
{"formula": "Na6BeS4", "space_group": "P6_3mc", "property": "Bader charges", "method": {"name": "r²SCAN, with Bader's analysis of the density", "program": "our DFT code", "known_error": "In our tests on over 100 crystals, our DFT code's and VASP's mean charges of an element differed by 0.01 e in the median, and by about 0.3 e at most, in perchlorates, where our DFT code's match a calculation with all the electrons."}, "notes": ["A Bader charge is not an oxidation state: in a salt it's usually smaller, and in an alloy it also counts how the atoms share the space.", "Our own script averages the atoms' charges, and gives any maximum of the density on a bond between two like atoms of a non-metal or metalloid to those atoms.", "The remaining notes are on the crystal's structure and ground state.", "The gap in r²SCAN is typically 20 to 30% too narrow, by our tests."], "values": {"mean_charges_e": {"Na": 0.84, "Be": 1.67, "S": -1.68}, "mean_basin_volumes_Å3": {"Na": 9.8, "Be": 2.2, "S": 39.6}}, "structure": {"cell": {"a": 8.688, "c": 6.775}, "sites": [["Na", "6c", 0.147, 0.853, 0], ["Na", "6c", 0.4718, 0.5282, 0.3176], ["Be", "2b", "1/3", "2/3", 0.7082], ["S", "2b", "1/3", "2/3", 0.0288], ["S", "6c", 0.1956, 0.8044, 0.6052]], "relaxed_in": "r²SCAN", "starting_structure": "a guess, made by putting other elements into another crystal's structure, and relaxing or resizing it with learned potentials"}, "ground_state": {"method": "r²SCAN", "program": "our DFT code", "energy_above_hull_meV_per_atom": 5, "magnetic_order": "none"}, "run_times": {"this_property": ["Our DFT code, r²SCAN single point with Bader charges (22 atoms, 150 k-points): 68 s on 4 vCPUs (Intel Xeon)."]}}